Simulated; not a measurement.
{"formula": "Y2PdGa7", "space_group": "P4mm", "property": "orbital make-up of the electronic states", "method": {"name": "r²SCAN, with Löwdin's projections of the states", "program": "our DFT code", "known_error": "In our tests on 61 crystals, our DFT code and VASP agreed within 0.05 eV on a centre and 1 point on a share nine times in ten, but another choice of orbitals often changes a share by 10 to 60% of itself, and typically moves a centre by 0.1 eV, or by 0.3 for an early metal's d and 0.7 for a metal's p."}, "notes": ["Our DFT code projects the states on free atoms' orbitals, made orthogonal by Löwdin's method, and our own script averages over energy, so counts and shares are approximate.", "A shell's centre is the mean energy of the middle 80% of its filled states, over all its element's atoms, and its marks are the means around their 10% and 90% points. Its count includes its share of the bonds, so a formally empty shell has one too.", "Energies are from the Fermi level, and states are counted down to −12 eV, or −17 for Y 4d, Ga 4s and Ga 4p. A shell may have gaps between its marks, so its centre is a mean and needn't be a level. Weight in a distant band can pull a mark far out, and the centre too.", "Densities of states are of both spins, and are converged to about 5%, except beside narrow peaks and in dips. Those at the Fermi level are averaged over about 0.1 eV, so beside a steep edge they take in its tail.", "The rest of the states lies in shells that aren't named, such as most elements' outer s, or in no orbital, as between the atoms. Most metals' empty p shells aren't projected on, so their neighbours' counts and shares take in part of that weight.", "The d shell of Y is wide enough to take in part of the neighbours' states, so its weight in the filled states and at the Fermi level can be too high."], "structure": {"cell": {"a": 4.183, "c": 10.752}, "sites": [["Y", "1a", 0, 0, 0], ["Y", "1b", 0.5, 0.5, 0.491], ["Pd", "1a", 0, 0, 0.3633], ["Ga", "1a", 0, 0, 0.5874], ["Ga", "1b", 0.5, 0.5, 0.0938], ["Ga", "1b", 0.5, 0.5, 0.8704], ["Ga", "2c", 0.5, 0, 0.239], ["Ga", "2c", 0.5, 0, 0.734]], "relaxed_in": "r²SCAN", "starting_structure": "a guess, made by putting other elements into another crystal's structure, and relaxing or resizing it with learned potentials"}, "values": {"filled_shells": {"Y 4d": {"electrons_per_atom": 2.0, "centre_eV": -2.7, "lower_mark_eV": -7.4, "upper_mark_eV": -0.5}, "Pd 4d": {"electrons_per_atom": 9.2, "centre_eV": -3.96, "lower_mark_eV": -5.3, "upper_mark_eV": -2.4}, "Ga 4s": {"electrons_per_atom": 1.0, "centre_eV": -7.09, "lower_mark_eV": -10.7, "upper_mark_eV": -2.3}, "Ga 4p": {"electrons_per_atom": 2.2, "centre_eV": -3.99, "lower_mark_eV": -8.9, "upper_mark_eV": -1.0}}, "states_at_the_fermi_level_per_eV_per_atom": 0.22, "mean_states_per_eV_per_atom_in_ranges_from_the_fermi_level": {"−1.5 to 0 eV": 0.31, "−0.3 to 0 eV": 0.26, "0 to 0.3 eV": 0.28, "0 to 1.5 eV": 0.43}, "shares_at_the_fermi_level_percent": {"Ga 4p": 47, "Y 4d": 31, "Ga 4s": 13, "Pd 4d": 5, "the rest": 4}, "states_at_the_fermi_level_per_eV_per_atom_of_its_element": {"Y 4d": 0.34, "Pd 4d": 0.11, "Ga 4s": 0.039, "Ga 4p": 0.15}}, "ground_state": {"method": "r²SCAN", "program": "our DFT code", "energy_above_hull_meV_per_atom": 43, "magnetic_order": "none"}, "notes_on_the_results": {"notes": ["Within 1.5 eV of the Fermi level the density of states, per eV and atom and averaged over about 0.1 eV, is highest (0.73) at the upper end of that range. Within 1.5 eV of the Fermi level it is lowest (0.16) at +0.40 eV."]}, "run_times": {"this_property": ["Our DFT code, r²SCAN single point with density of states (10 atoms, 324 k-points, 1,536-point k-mesh for the density of states): 52 s on 16 vCPUs (Intel Xeon)."]}}